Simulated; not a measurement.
{"formula": "Mg(AsF6)2", "space_group": "P-1", "property": "Bader charges", "method": {"name": "r²SCAN+rVV10, with Bader's analysis of the density", "program": "our DFT code", "known_error": "In our tests on over 100 crystals, our DFT code's and VASP's mean charges of an element differed by 0.01 e in the median, and by about 0.3 e at most, in perchlorates, where our DFT code's match a calculation with all the electrons."}, "notes": ["Sites are numbered by element in the order of the structure's list, and are given only where an element's atoms differ by 0.05 e or more.", "A Bader charge is not an oxidation state: in a salt it's usually smaller, and in an alloy it also counts how the atoms share the space.", "Our own script averages the atoms' charges, and gives any maximum of the density on a bond between two like atoms of a non-metal or metalloid to those atoms.", "The remaining notes are on the crystal's structure and ground state.", "The gap of a halide in r²SCAN+rVV10 is typically 25 to 35% too narrow, by our tests."], "values": {"mean_charges_e": {"Mg": 1.81, "As": 3.27, "F": -0.7}, "charges_of_unlike_sites_e": {"F1": -0.64, "F2": -0.74, "F3": -0.74, "F4": -0.66, "F5": -0.75, "F6": -0.65}, "mean_basin_volumes_Å3": {"Mg": 4.6, "As": 5.1, "F": 13.4}}, "structure": {"cell": {"a": 4.818, "b": 5.165, "c": 8.346, "alpha": 74.37, "beta": 89.49, "gamma": 62.41}, "sites": [["Mg", "1a", 0, 0, 0], ["As", "2i", 0.2638, 0.5054, 0.7395], ["F", "2i", 0.0197, 0.2743, 0.427], ["F", "2i", 0.0168, 0.7229, 0.8689], ["F", "2i", 0.0825, 0.2668, 0.8056], ["F", "2i", 0.4407, 0.7292, 0.7091], ["F", "2i", 0.4651, 0.7361, 0.0679], ["F", "2i", 0.4865, 0.7393, 0.3595]], "relaxed_in": "r²SCAN+rVV10", "starting_structure": "a guess, made by putting other elements into another crystal's structure, and relaxing or resizing it with learned potentials"}, "ground_state": {"method": "r²SCAN+rVV10", "program": "our DFT code", "energy_above_hull_meV_per_atom": 0, "magnetic_order": "none"}, "run_times": {"this_property": ["Our DFT code, r²SCAN+rVV10 single point with Bader charges (15 atoms, 224 k-points): 11 s on 16 vCPUs (AMD EPYC)."]}}